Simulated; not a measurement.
{"material": "P2₁/c La₂SiO₅(100) on P4₂/nmc HfO₂(001)", "family": "junctions of semiconductors and insulators", "design": {"substrate": "HfO2 P4_2/nmc", "film": "La2SiO5", "fit": 1}, "method": "One abrupt interface between two stoichiometric slabs in vacuum, at 0 K, with the film strained to the substrate. Indices are on the axes of each space group's standard setting. Each crystal was relaxed beforehand in r²SCAN+rVV10 in VASP. The learned potential PET-MAD ranked its faces and endings, and with D3 chose the arrangement, and but for magnetic metals and some other magnets set the film's thinning and inner displacements and each slab's far face, which DFT holds as they are. r²SCAN+rVV10 in our DFT code (PAW, 480 eV, dipole correction) relaxed up to 6 Å on each side of the interface, and the same atoms of each slab alone, for up to three pairs of endings. The values are those of the pair with the highest work of separation less the cost of its two cuts, which is the potential's less what the bare slabs gain in DFT. Band edges are those of the unstrained bulk crystals in HSE06, plus any spin–orbit shift from r²SCAN in VASP, lined up by the atoms' potentials in each slab's middle, and followed to the interface along any field there.", "check_against_measurements": {"summary": "The valence offsets were compared with published measurements on 103 pairs, whatever face was measured, and the conduction offsets on 40, many of them derived from measured gaps. They were 0.91 and 0.93 eV off (root mean square). Half of the valence offsets were within 0.38 eV, but 19 missed by over 1 eV, and the worst by 3.9 eV. Sorted afterwards, those with a face that is said to be made neutral by a partly filled plane, or with a warning of a field, did no better than predicting no change, and those with a gap of over 6 eV were about 1.2 eV off. The work and the dipole are unchecked. About a fifth of the library was added after this comparison: most of its magnets, ordered alloys and semimetals, every crystal of over 24 atoms, and those with Pr, Nd or a noble gas.", "properties": {"valence offset": {"bar": "missed, with a mean error in a change of 0.92 eV, against a bar of 0.35 and 1.76 for predicting no change", "least_change_taken_as_resolved": "0.95 eV"}, "conduction offset": {"bar": "missed, with a mean error in a change of 0.70 eV, against a bar of 0.35 and 1.42 for predicting no change", "least_change_taken_as_resolved": "0.95 eV"}}}, "warnings": ["Only those faces of La₂SiO₅ that have small cells were tried, so it may have one of lower energy.", "Nothing tests how far the two crystals would react in time, or whether this interface could be grown. Other faces, endings or oxygen contents can give very different values."], "substrate": {"formula": "HfO2", "space_group": "P4_2/nmc", "lattice_lengths_A": [3.564, 3.564, 5.152], "face": "(001)", "cells_in_the_ending": 1, "outer_planes_before_relaxing": "O, Hf at 1.0 Å, O at 2.1 Å, O at 2.6 Å", "on_the_relaxed_bare_face": "each element's outermost atom lies at a depth of 0.0 Å for O and 0.9 Å for Hf", "hse06_gap_eV": 6.3, "r2scan_rvv10_gap_without_spin_orbit_coupling_eV": 5.16, "spin_orbit_coupling_included": true, "bare_ionisation_energy_eV": 9.06, "bare_electron_affinity_eV": 2.75}, "film": {"formula": "La2SiO5", "space_group": "P2_1/c", "lattice_lengths_A": [9.279, 7.502, 7.012], "face": "(100)", "cells_in_the_ending": 1, "outer_planes_before_relaxing": "La₂O₂, O₂ at 0.4 Å, Si₂O₂ at 1.0 Å, O₄ at 2.6 Å", "on_the_relaxed_bare_face": "each element's outermost atom lies at a depth of 0.0 Å for O, 0.1 Å for La and 0.7 Å for Si", "note": "The lattice lengths are the unstrained crystal's, and the bare levels the strained film's.", "hse06_gap_eV": 6.24, "r2scan_rvv10_gap_without_spin_orbit_coupling_eV": 5.07, "spin_orbit_coupling_included": true, "bare_ionisation_energy_eV": 6.16, "bare_electron_affinity_eV": -0.08}, "fit": "1 cell of La₂SiO₅(100) on 4 of HfO₂(001), with [010] along [100], in 50.8 Å² and 180 atoms; the film is strained by +1.7% and −5.0% in the plane and +2.1% along its normal", "values": {"valence_offset_eV": 1.03, "conduction_offset_eV": 0.97, "work_of_separation_J_per_m2": 1.36, "shortest_distance_across_A": 2.09, "interface_dipole_eV": -1.87, "alignment": "staggered (type II), with the lower conduction edge in HfO₂ and the higher valence edge in La₂SiO₅"}, "standard_errors": {}, "definitions": {"valence_offset_eV": "The film's valence edge less the substrate's.", "conduction_offset_eV": "The film's conduction edge less the substrate's.", "work_of_separation_J_per_m2": "The energy to part the interface into two relaxed slabs, with the film still strained.", "shortest_distance_across_A": "The shortest distance between an atom of the substrate and one of the film.", "interface_dipole_eV": "How far joining raises the film's levels against the substrate's, from where a common vacuum level puts them."}, "search": ["the learned potential PET-MAD, with D3's dispersion, relaxed 32 placings, and has a work of separation of 1.36 J/m² for this one", "HfO₂ ends, before relaxing and in one cell of its face, in O, Hf at 1.0 Å, O at 2.1 Å, O at 2.6 Å", "La₂SiO₅ ends, before relaxing and in one cell of its face, in La₂O₂, O₂ at 0.4 Å, Si₂O₂ at 1.0 Å, O₄ at 2.6 Å"], "other_endings": [], "bonding": "shortest distance across 2.09 Å (O–Hf, the film's atom first); contacts within 1.17 times their covalent radii and 0.7 Å of both atoms' shortest: O–Hf 3.9 per nm² at 2.09 Å, La–O 5.9 per nm² at 2.39–3.09 Å", "structure": {"cell_A": [[7.128, 0.0, 0.0], [0.0, 7.128, 0.0], [0.0, 0.0, 57.6]], "symbols": "O Hf O O Hf O O Hf O O Hf O O Hf O O Hf O O Hf O O Hf O O Hf O O Hf O O Hf O O Hf O O Hf O O Hf O O Hf O O Hf O O Hf O O Hf O O Hf O O Hf O O Hf O O Hf O O Hf O O Hf O O Hf O O Hf O O Hf O O Hf O O O La La O O Si Si O O O O O O La La La La O O O O O O Si Si O O La La O O O O La La O O Si Si O O O O O O La La La La O O O O O O Si Si O O La La O O O O La La O O Si Si O O O O O O La La La La O O O O O O Si Si O O La La O O", "substrate_atoms": 84, "positions_from_the_learned_potential_A": [[1.76, 0.01, 6.54], [1.76, 1.79, 7.48], [7.11, 1.79, 8.42], [1.76, 0.01, 9.15], [7.1, 0.0, 10.12], [7.12, 1.78, 11.12], [1.78, 0.0, 11.72], [1.78, 1.78, 12.73], [0.0, 1.78, 13.77], [1.78, 0.0, 14.27], [0.0, 0.0, 15.31], [0.0, 1.78, 16.35], [1.78, 0.0, 16.85], [1.78, 1.78, 17.89], [7.12, 1.56, 18.85], [1.87, 7.04, 19.45], [0.07, 0.02, 20.43], [0.01, 1.8, 21.41], [1.82, 0.06, 22.02], [1.69, 1.84, 22.91], [0.15, 1.73, 24.14], [1.76, 3.57, 6.54], [1.76, 5.35, 7.48], [7.11, 5.36, 8.42], [1.76, 3.57, 9.15], [7.1, 3.56, 10.12], [7.12, 5.35, 11.12], [1.78, 3.56, 11.72], [1.78, 5.35, 12.73], [0.0, 5.35, 13.77], [1.78, 3.56, 14.27], [0.0, 3.56, 15.31], [0.0, 5.35, 16.35], [1.78, 3.56, 16.85], [1.78, 5.35, 17.89], [7.13, 5.34, 18.95], [1.69, 3.48, 19.45], [0.0, 3.66, 20.58], [7.04, 5.43, 21.59], [1.76, 3.63, 22.02], [1.91, 5.41, 22.92], [0.48, 5.48, 24.27], [5.32, 0.01, 6.54], [5.32, 1.79, 7.48], [3.54, 1.79, 8.42], [5.33, 0.01, 9.15], [3.54, 0.0, 10.12], [3.56, 1.78, 11.12], [5.35, 0.0, 11.72], [5.35, 1.78, 12.73], [3.56, 1.78, 13.77], [5.35, 0.0, 14.27], [3.56, 0.0, 15.31], [3.56, 1.78, 16.35], [5.35, 0.0, 16.85], [5.35, 1.78, 17.89], [3.57, 1.78, 18.95], [5.31, 7.04, 19.61], [3.56, 0.1, 20.57], [3.63, 1.86, 21.58], [5.24, 0.01, 22.93], [5.13, 1.78, 23.8], [3.11, 1.91, 24.28], [5.32, 3.57, 6.54], [5.32, 5.35, 7.48], [3.54, 5.36, 8.42], [5.33, 3.57, 9.15], [3.54, 3.56, 10.12], [3.56, 5.35, 11.12], [5.35, 3.56, 11.72], [5.35, 5.35, 12.73], [3.56, 5.35, 13.77], [5.35, 3.56, 14.27], [3.56, 3.56, 15.31], [3.56, 5.35, 16.35], [5.35, 3.56, 16.85], [5.35, 5.35, 17.89], [3.57, 5.13, 18.85], [5.38, 3.48, 19.62], [3.5, 3.59, 20.43], [3.57, 5.36, 21.41], [5.47, 3.56, 22.92], [5.59, 5.34, 23.77], [3.44, 5.29, 24.14], [1.96, 4.84, 51.06], [1.61, 1.27, 51.05], [4.28, 4.93, 50.97], [6.42, 1.36, 50.97], [4.07, 2.58, 50.94], [6.63, 6.13, 50.97], [0.54, 5.02, 50.36], [3.04, 1.45, 50.35], [4.03, 0.13, 50.3], [6.69, 3.69, 50.31], [0.83, 5.28, 48.72], [2.75, 1.69, 48.71], [4.39, 4.89, 48.69], [6.32, 1.3, 48.69], [4.46, 0.07, 47.83], [6.24, 3.64, 47.86], [2.62, 3.94, 47.46], [0.95, 0.37, 47.44], [2.71, 6.2, 46.58], [0.86, 2.64, 46.59], [6.15, 5.92, 46.54], [4.57, 2.4, 46.57], [3.07, 3.78, 45.01], [0.43, 0.27, 44.99], [6.54, 6.11, 44.97], [4.18, 2.57, 44.99], [3.36, 1.28, 44.43], [0.35, 4.91, 44.39], [2.58, 6.03, 44.16], [1.03, 2.48, 44.17], [5.27, 6.26, 43.99], [5.43, 2.86, 44.02], [1.89, 0.72, 42.33], [1.72, 4.12, 42.3], [4.58, 0.95, 42.16], [6.13, 4.49, 42.15], [3.79, 5.69, 41.89], [6.81, 2.07, 41.93], [0.62, 0.86, 41.35], [2.97, 4.4, 41.33], [4.09, 3.19, 41.31], [6.73, 6.7, 41.33], [0.98, 1.08, 39.76], [2.6, 4.58, 39.74], [4.46, 0.78, 39.73], [6.26, 4.35, 39.71], [4.47, 3.05, 38.84], [6.26, 6.62, 38.87], [2.69, 6.94, 38.5], [0.9, 3.37, 38.47], [2.7, 2.08, 37.61], [0.89, 5.64, 37.63], [6.18, 1.78, 37.58], [4.56, 5.41, 37.6], [3.07, 6.79, 36.03], [0.43, 3.28, 36.01], [6.54, 2.0, 35.99], [4.18, 5.59, 36.01], [3.36, 4.3, 35.45], [0.35, 0.79, 35.41], [2.58, 1.91, 35.18], [1.03, 5.49, 35.19], [5.27, 2.14, 35.01], [5.43, 5.87, 35.04], [1.89, 3.73, 33.35], [1.72, 0.0, 33.32], [4.58, 3.96, 33.18], [6.13, 0.38, 33.17], [3.79, 1.57, 32.92], [6.81, 5.08, 32.95], [0.62, 3.87, 32.37], [2.97, 0.28, 32.35], [4.09, 6.21, 32.34], [6.73, 2.58, 32.35], [0.99, 4.07, 30.79], [2.61, 0.46, 30.77], [4.47, 3.79, 30.8], [6.28, 0.22, 30.78], [4.49, 6.06, 29.87], [6.26, 2.5, 29.88], [2.72, 2.78, 29.53], [0.88, 6.35, 29.5], [2.72, 5.05, 28.75], [0.89, 1.5, 28.75], [6.05, 4.76, 28.49], [4.7, 1.21, 28.52], [3.15, 2.68, 27.1], [0.45, 6.24, 27.09], [6.62, 4.91, 26.95], [4.12, 1.35, 26.97], [3.1, 0.13, 26.7], [0.53, 3.7, 26.67], [2.71, 4.95, 26.35], [0.92, 1.39, 26.34], [5.41, 5.05, 25.86], [5.33, 1.5, 25.88]], "relaxed_positions_A": [[1.76, 0.01, 6.54], [1.76, 1.79, 7.48], [7.11, 1.79, 8.42], [1.76, 0.01, 9.15], [7.1, 0.0, 10.12], [7.12, 1.78, 11.12], [1.78, 0.0, 11.72], [1.78, 1.78, 12.73], [0.0, 1.78, 13.77], [1.78, 0.0, 14.27], [0.0, 0.0, 15.31], [0.0, 1.78, 16.35], [1.78, 0.0, 16.85], [1.78, 1.78, 17.89], [7.12, 1.57, 18.84], [1.87, 7.05, 19.44], [0.07, 0.03, 20.43], [0.01, 1.8, 21.4], [1.83, 0.06, 22.01], [1.69, 1.84, 22.92], [0.16, 1.73, 24.13], [1.76, 3.57, 6.54], [1.76, 5.35, 7.48], [7.11, 5.36, 8.42], [1.76, 3.57, 9.15], [7.1, 3.56, 10.12], [7.12, 5.35, 11.12], [1.78, 3.56, 11.72], [1.78, 5.35, 12.73], [0.0, 5.35, 13.77], [1.78, 3.56, 14.27], [0.0, 3.56, 15.31], [0.0, 5.35, 16.35], [1.78, 3.56, 16.85], [1.78, 5.35, 17.89], [7.13, 5.34, 18.93], [1.69, 3.49, 19.44], [-0.0, 3.66, 20.58], [7.05, 5.43, 21.55], [1.75, 3.63, 22.01], [1.9, 5.41, 22.92], [0.47, 5.5, 24.25], [5.32, 0.01, 6.54], [5.32, 1.79, 7.48], [3.54, 1.79, 8.42], [5.33, 0.01, 9.15], [3.54, 0.0, 10.12], [3.56, 1.78, 11.12], [5.35, 0.0, 11.72], [5.35, 1.78, 12.73], [3.56, 1.78, 13.77], [5.35, 0.0, 14.27], [3.56, 0.0, 15.31], [3.56, 1.78, 16.35], [5.35, 0.0, 16.85], [5.35, 1.78, 17.89], [3.57, 1.78, 18.93], [5.32, 7.05, 19.59], [3.56, 0.09, 20.57], [3.63, 1.87, 21.54], [5.24, 0.02, 22.93], [5.15, 1.78, 23.82], [3.12, 1.93, 24.26], [5.32, 3.57, 6.54], [5.32, 5.35, 7.48], [3.54, 5.36, 8.42], [5.33, 3.57, 9.15], [3.54, 3.56, 10.12], [3.56, 5.35, 11.12], [5.35, 3.56, 11.72], [5.35, 5.35, 12.73], [3.56, 5.35, 13.77], [5.35, 3.56, 14.27], [3.56, 3.56, 15.31], [3.56, 5.35, 16.35], [5.35, 3.56, 16.85], [5.35, 5.35, 17.89], [3.57, 5.14, 18.84], [5.38, 3.49, 19.6], [3.5, 3.59, 20.43], [3.57, 5.36, 21.4], [5.48, 3.57, 22.92], [5.57, 5.35, 23.8], [3.43, 5.29, 24.13], [1.96, 4.83, 51.09], [1.61, 1.26, 51.07], [4.28, 4.93, 51.0], [6.42, 1.35, 51.0], [4.07, 2.57, 50.97], [6.63, 6.13, 51.0], [0.54, 5.02, 50.39], [3.04, 1.45, 50.38], [4.03, 0.12, 50.33], [6.69, 3.68, 50.34], [0.83, 5.27, 48.75], [2.75, 1.68, 48.74], [4.39, 4.88, 48.72], [6.31, 1.3, 48.72], [4.46, 0.07, 47.86], [6.24, 3.64, 47.88], [2.62, 3.93, 47.49], [0.94, 0.37, 47.47], [2.71, 6.19, 46.61], [0.86, 2.64, 46.62], [6.15, 5.92, 46.57], [4.57, 2.39, 46.6], [3.07, 3.78, 45.04], [0.43, 0.27, 45.02], [6.54, 6.11, 45.0], [4.18, 2.57, 45.02], [3.36, 1.28, 44.46], [0.35, 4.9, 44.42], [2.58, 6.02, 44.19], [1.03, 2.48, 44.2], [5.27, 6.26, 44.02], [5.43, 2.85, 44.04], [1.89, 0.71, 42.36], [1.72, 4.11, 42.33], [4.58, 0.94, 42.19], [6.13, 4.49, 42.18], [3.79, 5.68, 41.92], [6.81, 2.06, 41.96], [0.62, 0.86, 41.38], [2.97, 4.39, 41.36], [4.09, 3.19, 41.34], [6.73, 6.7, 41.36], [0.98, 1.07, 39.79], [2.6, 4.57, 39.77], [4.46, 0.78, 39.76], [6.26, 4.35, 39.74], [4.47, 3.04, 38.87], [6.26, 6.61, 38.9], [2.69, 6.93, 38.53], [0.9, 3.36, 38.5], [2.7, 2.07, 37.64], [0.89, 5.63, 37.66], [6.18, 1.78, 37.61], [4.56, 5.41, 37.63], [3.07, 6.79, 36.06], [0.43, 3.28, 36.04], [6.54, 1.99, 36.02], [4.18, 5.58, 36.04], [3.36, 4.29, 35.48], [0.35, 0.79, 35.44], [2.58, 1.91, 35.21], [1.03, 5.49, 35.22], [5.27, 2.14, 35.04], [5.43, 5.86, 35.07], [1.89, 3.72, 33.38], [1.72, -0.0, 33.35], [4.58, 3.95, 33.21], [6.13, 0.37, 33.2], [3.79, 1.57, 32.94], [6.81, 5.07, 32.98], [0.62, 3.87, 32.4], [2.97, 0.28, 32.38], [4.09, 6.2, 32.36], [6.73, 2.58, 32.38], [0.98, 4.06, 30.81], [2.61, 0.46, 30.79], [4.46, 3.78, 30.8], [6.28, 0.21, 30.78], [4.49, 6.05, 29.9], [6.26, 2.49, 29.92], [2.73, 2.77, 29.55], [0.88, 6.34, 29.53], [2.72, 5.03, 28.75], [0.89, 1.49, 28.75], [6.05, 4.75, 28.5], [4.69, 1.2, 28.52], [3.15, 2.66, 27.1], [0.45, 6.23, 27.08], [6.62, 4.9, 26.96], [4.12, 1.34, 26.98], [3.1, 0.12, 26.68], [0.52, 3.69, 26.65], [2.7, 4.94, 26.37], [0.93, 1.38, 26.37], [5.41, 5.04, 25.86], [5.32, 1.49, 25.88]], "largest_force_eV_per_A": 0.046}, "run_times": ["structure search with the learned potential PET-MAD and D3 (180 atoms): 525 s on 16 vCPUs (Intel Xeon).", "r²SCAN+rVV10 potentials and edges of a bulk crystal in our DFT code, 2 runs (6 to 32 atoms): 4 to 19 s each on 16 vCPUs (AMD EPYC, Intel Xeon).", "HSE06 band edges of a bulk crystal in our DFT code (6 atoms): 7 s on 16 vCPUs (AMD EPYC).", "HSE06 band edges of a bulk crystal in our DFT code (32 atoms): 12 s on 60 vCPUs (AMD EPYC).", "r²SCAN+rVV10 relaxation of a slab in our DFT code, 3 runs (84 to 180 atoms): 52 to 456 s each on 16 vCPUs (AMD EPYC).", "r²SCAN+rVV10 single point of a slab in our DFT code, 3 runs (84 to 180 atoms): 85 to 398 s each on 16 vCPUs (AMD EPYC, Intel Xeon)."]}